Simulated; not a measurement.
{"material": "R-3m PdCoO₂(01-12) on Fddd SrN₆(011)", "family": "metals on semiconductors and insulators", "design": {"substrate": "SrN6", "film": "PdCoO2", "fit": 1}, "method": "One abrupt interface between two stoichiometric slabs in vacuum, at 0 K, with the film strained to the substrate. Indices are on the axes of each space group's standard setting. Each crystal was relaxed beforehand in r²SCAN+rVV10 in VASP. The learned potential PET-MAD ranked its faces and endings, and with D3 chose the arrangement, and but for magnetic metals and some other magnets set the film's thinning and inner displacements and each slab's far face, which DFT holds as they are. r²SCAN+rVV10 in our DFT code (PAW, 480 eV, dipole correction) relaxed up to 6 Å on each side of the interface, and the same atoms of each slab alone, for up to three pairs of endings. The values are those of the pair with the highest work of separation less the cost of its two cuts, which is the potential's less what the bare slabs gain in DFT. Band edges are those of the unstrained bulk crystals in HSE06, plus any spin–orbit shift from r²SCAN in VASP, lined up by the atoms' potentials in each slab's middle, and followed to the interface along any field there.", "check_against_measurements": {"summary": "The barriers were compared with published measurements on 249 pairs, whatever face was measured and with a pair's two barriers related by its measured gap, and were 0.45 eV off for electrons and 0.53 for holes (root mean square), with the largest misses on wide gaps. Their differences between two substrates under one metal beat predicting none, though for electrons only narrowly without the gaps of over 5 eV, but those between two metals on one substrate didn't: they were 0.44 eV off against 0.38, though 70% of those measured at 0.2 eV or more had the right sign. The works were compared with those of 62 pairs, mostly from liquid drops on ceramics or glass and then raised by 28% (the median by which the solid metals' calculated surface energies exceed their liquids' measured surface tensions), and were 0.76 J/m² too high on average, most of all on nitrides, SiC and diamond, and their differences were worse than predicting none (1.04 against 0.54 J/m²). The dipole is unchecked. Where two metals' barriers were calculated to differ by 0.65 eV or more, the measured difference was typically a third of that, so a ranking of metals is the calculation's, and may not hold in real contacts. The 25 electron barriers that were calculated at 0.6 eV or less, with 1.5 eV or more for holes, were 0.5 eV too low on average. About a fifth of the library was added after this comparison: most of its magnets, ordered alloys and semimetals, every crystal of over 24 atoms, and those with Pr, Nd or a noble gas. Eleven electron barriers with those metals, seven of them Cr's, were then 0.77 eV off, or 0.43 without Cr on BN, which was 2.2 eV too low. Three more were stopped unfinished.", "properties": {"electron barrier": {"bar": "missed, with an error in a change of substrate of 0.63 eV, against a bar of 0.40 and 1.31 for predicting no change", "least_change_taken_as_resolved": "0.65 eV"}, "hole barrier": {"bar": "missed, with an error in a change of substrate of 0.80 eV, against a bar of 0.40 and 1.71 for predicting no change", "least_change_taken_as_resolved": "0.8 eV"}}, "failed": {"a barrier's change between two metals on one substrate": "an error of 0.44 eV, against a bar of 0.40 and 0.38 for predicting no change", "work of separation": "an error in a change of 1.04 J/m², against a bar of 0.45 and 0.54 for predicting no change"}}, "warnings": ["Nothing tests how far the two crystals would react in time, or whether this interface could be grown. Other faces, endings or oxygen contents can give very different values."], "caution": "Some of these results are doubtful; see the notes after them.", "substrate": {"formula": "SrN6", "space_group": "Fddd", "lattice_lengths_A": [6.105, 11.567, 11.611], "face": "(011)", "cells_in_the_ending": 1, "outer_planes_before_relaxing": "N₂, N₂ at 0.5 Å, N₂ at 1.1 Å, Sr₂ at 1.6 Å", "on_the_relaxed_bare_face": "each element's outermost atom lies at a depth of 0.0 Å for N and 1.5 Å for Sr", "hse06_gap_eV": 4.91, "r2scan_rvv10_gap_without_spin_orbit_coupling_eV": 4.04, "spin_orbit_coupling_included": true, "bare_ionisation_energy_eV": 7.14, "bare_electron_affinity_eV": 2.22}, "film": {"formula": "PdCoO2", "space_group": "R-3m", "lattice_lengths_A": [2.817, 2.817, 17.74], "face": "(01-12)", "cells_in_the_ending": 1, "outer_planes_before_relaxing": "O, PdCo at 0.5 Å, O at 1.1 Å, O at 2.4 Å", "on_the_relaxed_bare_face": "each element's outermost atom lies at a depth of 0.0 Å for O, 0.6 Å for Co and 0.6 Å for Pd", "note": "The lattice lengths are the unstrained crystal's, and the bare levels the strained film's.", "bare_work_function_eV": 5.12}, "fit": "3 cells of PdCoO₂(01-12) on 1 of SrN₆(011), with [01-1-1] along [100], in 50.0 Å² and 130 atoms; the film is strained by −0.5% and −3.0% in the plane and +1.6% along its normal", "values": {"electron_barrier_eV": 2.66, "hole_barrier_eV": 2.25, "work_of_separation_J_per_m2": 0.91, "shortest_distance_across_A": 1.97, "interface_dipole_eV": 0.23}, "standard_errors": {}, "definitions": {"electron_barrier_eV": "The substrate's conduction edge less the Fermi level.", "hole_barrier_eV": "The Fermi level less the substrate's valence edge.", "work_of_separation_J_per_m2": "The energy to part the interface into two relaxed slabs, with the film still strained.", "shortest_distance_across_A": "The shortest distance between an atom of the substrate and one of the film.", "interface_dipole_eV": "How far joining raises the film's levels against the substrate's, from where a common vacuum level puts them."}, "search": ["the learned potential PET-MAD, with D3's dispersion, relaxed 32 placings, and has a work of separation of 0.84 J/m² for this one", "SrN₆ ends, before relaxing and in one cell of its face, in N₂, N₂ at 0.5 Å, N₂ at 1.1 Å, Sr₂ at 1.6 Å", "PdCoO₂ ends, before relaxing and in one cell of its face, in O, PdCo at 0.5 Å, O at 1.1 Å, O at 2.4 Å"], "other_endings": [], "bonding": "shortest distance across 1.97 Å (Co–N, the film's atom first); contacts within 1.17 times their covalent radii and 0.7 Å of both atoms' shortest: Co–N 4.0 per nm² at 1.97–2.05 Å, O–Sr 2.0 per nm² at 2.62 Å, Pd–Sr 4.0 per nm² at 3.48–3.57 Å", "structure": {"cell_A": [[6.105, 0.0, 0.0], [0.0, 8.195, 0.0], [0.0, 0.0, 44.8]], "symbols": "N N N N N N Sr Sr N N N N N N N N N N N N Sr Sr N N N N N N N N N N N N Sr Sr N N N N N N N N N N N N Sr Sr N N N N N N N N N N N N Sr Sr N N N N N N O Co Pd O O Co Pd O O Co Pd O O Co Pd O O Co Pd O O Co Pd O O Co Pd O O Co Pd O O Co Pd O O Co Pd O O Co Pd O O Co Pd O O Co Pd O O Co Pd O O Co Pd O", "substrate_atoms": 70, "positions_from_the_learned_potential_A": [[0.57, 3.42, 6.81], [0.95, 7.52, 6.82], [1.55, 2.92, 7.16], [6.08, 7.01, 7.17], [2.57, 2.42, 7.53], [5.06, 6.51, 7.53], [4.59, 3.97, 8.3], [3.03, 8.06, 8.29], [5.19, 1.39, 8.79], [2.43, 5.48, 8.78], [6.1, 0.88, 9.31], [1.53, 4.98, 9.31], [0.91, 0.36, 9.83], [0.62, 4.45, 9.83], [3.69, 7.64, 10.84], [3.94, 3.55, 10.84], [4.58, 7.1, 11.37], [3.05, 3.01, 11.37], [5.47, 6.59, 11.93], [2.16, 2.49, 11.93], [1.53, 8.15, 12.4], [6.1, 4.05, 12.4], [2.16, 5.61, 12.86], [5.47, 1.51, 12.86], [3.05, 5.08, 13.42], [4.58, 0.98, 13.42], [3.94, 4.52, 13.95], [3.69, 0.42, 13.95], [0.64, 3.6, 14.93], [0.89, 7.69, 14.93], [1.53, 3.04, 15.47], [6.1, 7.14, 15.47], [2.41, 2.51, 16.03], [5.22, 6.6, 16.03], [4.58, 4.07, 16.49], [3.05, 8.16, 16.49], [5.22, 1.53, 16.96], [2.41, 5.63, 16.96], [6.1, 1.0, 17.52], [1.53, 5.09, 17.52], [0.89, 0.44, 18.05], [0.64, 4.54, 18.05], [3.69, 7.71, 19.03], [3.94, 3.61, 19.03], [4.58, 7.15, 19.57], [3.05, 3.05, 19.57], [5.47, 6.62, 20.12], [2.16, 2.52, 20.12], [1.53, 8.18, 20.59], [6.1, 4.08, 20.59], [2.15, 5.64, 21.14], [5.43, 1.52, 20.99], [3.09, 5.21, 21.68], [4.59, 0.96, 21.57], [4.04, 4.75, 22.19], [3.74, 0.36, 22.11], [0.57, 3.53, 23.12], [0.83, 7.93, 23.21], [1.58, 3.07, 23.49], [0.03, 7.34, 23.81], [2.6, 2.65, 23.9], [5.32, 6.78, 24.45], [4.56, 4.25, 24.77], [3.14, 0.15, 24.67], [5.2, 1.73, 25.17], [2.25, 5.75, 24.67], [0.13, 1.45, 25.63], [1.62, 5.06, 25.36], [1.18, 1.15, 26.04], [0.99, 4.33, 26.05], [4.33, 5.46, 37.99], [5.38, 4.1, 37.41], [2.46, 5.47, 37.39], [0.5, 5.47, 36.92], [4.98, 4.1, 35.61], [0.03, 5.47, 35.07], [3.07, 4.1, 35.04], [1.17, 4.1, 34.49], [5.63, 5.47, 33.23], [0.67, 4.1, 32.67], [3.72, 5.47, 32.67], [1.82, 5.46, 32.11], [0.16, 4.1, 30.85], [1.31, 5.46, 30.28], [4.34, 4.1, 30.3], [2.45, 4.09, 29.68], [0.81, 5.49, 28.47], [1.94, 4.12, 27.85], [4.97, 5.48, 27.99], [3.12, 5.48, 27.36], [4.33, 0.0, 37.99], [5.38, 6.83, 37.41], [2.46, 0.0, 37.39], [0.5, 0.0, 36.92], [4.98, 6.83, 35.61], [0.03, 0.0, 35.07], [3.07, 6.83, 35.04], [1.17, 6.83, 34.49], [5.63, 0.0, 33.23], [0.67, 6.83, 32.67], [3.72, 0.0, 32.67], [1.82, 0.01, 32.11], [0.17, 6.84, 30.86], [1.31, 0.01, 30.28], [4.36, 6.84, 30.32], [2.46, 6.84, 29.75], [0.81, 8.19, 28.45], [2.03, 6.83, 27.94], [4.97, 8.18, 27.98], [3.11, 8.17, 27.3], [4.33, 2.73, 37.99], [5.38, 1.37, 37.41], [2.46, 2.73, 37.39], [0.5, 2.73, 36.92], [4.98, 1.37, 35.61], [0.03, 2.73, 35.07], [3.07, 1.37, 35.04], [1.17, 1.37, 34.49], [5.63, 2.74, 33.23], [0.67, 1.37, 32.67], [3.72, 2.73, 32.67], [1.82, 2.74, 32.09], [0.16, 1.37, 30.85], [1.3, 2.73, 30.25], [4.35, 1.37, 30.29], [2.45, 1.38, 29.67], [0.77, 2.74, 28.42], [1.95, 1.37, 27.83], [4.91, 2.75, 27.97], [3.06, 2.76, 27.28]], "relaxed_positions_A": [[0.57, 3.42, 6.81], [0.95, 7.52, 6.82], [1.55, 2.92, 7.16], [6.08, 7.01, 7.17], [2.57, 2.42, 7.53], [5.06, 6.51, 7.53], [4.59, 3.97, 8.3], [3.03, 8.06, 8.29], [5.19, 1.39, 8.79], [2.43, 5.48, 8.78], [6.1, 0.88, 9.31], [1.53, 4.98, 9.31], [0.91, 0.36, 9.83], [0.62, 4.45, 9.83], [3.69, 7.64, 10.84], [3.94, 3.55, 10.84], [4.58, 7.1, 11.37], [3.05, 3.01, 11.37], [5.47, 6.59, 11.93], [2.16, 2.49, 11.93], [1.53, 8.15, 12.4], [6.1, 4.05, 12.4], [2.16, 5.61, 12.86], [5.47, 1.51, 12.86], [3.05, 5.08, 13.42], [4.58, 0.98, 13.42], [3.94, 4.52, 13.95], [3.69, 0.42, 13.95], [0.64, 3.6, 14.93], [0.89, 7.69, 14.93], [1.53, 3.04, 15.47], [6.1, 7.14, 15.47], [2.41, 2.51, 16.03], [5.22, 6.6, 16.03], [4.58, 4.07, 16.49], [3.05, 8.16, 16.49], [5.22, 1.53, 16.96], [2.41, 5.63, 16.96], [6.1, 1.0, 17.52], [1.53, 5.09, 17.52], [0.89, 0.44, 18.05], [0.64, 4.54, 18.05], [3.69, 7.71, 19.03], [3.94, 3.61, 19.03], [4.58, 7.15, 19.57], [3.05, 3.05, 19.57], [5.47, 6.62, 20.12], [2.16, 2.52, 20.12], [1.53, 8.18, 20.59], [6.1, 4.08, 20.59], [2.15, 5.65, 21.12], [5.43, 1.54, 21.01], [3.09, 5.21, 21.66], [4.59, 0.96, 21.58], [4.04, 4.76, 22.19], [3.75, 0.36, 22.12], [0.57, 3.54, 23.1], [0.83, 7.9, 23.18], [1.59, 3.07, 23.45], [0.02, 7.31, 23.78], [2.6, 2.62, 23.83], [5.32, 6.74, 24.42], [4.55, 4.23, 24.75], [3.13, 0.12, 24.68], [5.19, 1.7, 25.15], [2.26, 5.77, 24.71], [0.13, 1.45, 25.59], [1.61, 5.05, 25.36], [1.19, 1.17, 26.02], [1.0, 4.3, 26.04], [4.33, 5.46, 37.99], [5.37, 4.09, 37.4], [2.45, 5.46, 37.38], [0.49, 5.46, 36.91], [4.98, 4.09, 35.6], [0.02, 5.46, 35.06], [3.07, 4.09, 35.03], [1.17, 4.09, 34.49], [5.62, 5.46, 33.23], [0.66, 4.1, 32.66], [3.71, 5.46, 32.66], [1.81, 5.46, 32.11], [0.15, 4.09, 30.84], [1.3, 5.45, 30.28], [4.34, 4.09, 30.3], [2.44, 4.09, 29.69], [0.8, 5.48, 28.47], [1.93, 4.11, 27.85], [4.96, 5.46, 27.98], [3.1, 5.47, 27.36], [4.33, -0.0, 37.99], [5.37, 6.82, 37.4], [2.45, -0.0, 37.38], [0.49, -0.0, 36.91], [4.98, 6.83, 35.6], [0.02, -0.0, 35.06], [3.07, 6.83, 35.03], [1.17, 6.83, 34.49], [5.62, -0.0, 33.23], [0.66, 6.83, 32.66], [3.71, -0.0, 32.66], [1.81, 0.0, 32.1], [0.15, 6.83, 30.85], [1.3, 0.01, 30.27], [4.35, 6.83, 30.31], [2.45, 6.83, 29.75], [0.8, 8.18, 28.46], [2.02, 6.82, 27.95], [4.95, 8.17, 27.97], [3.09, 8.16, 27.3], [4.33, 2.73, 37.99], [5.37, 1.36, 37.4], [2.45, 2.73, 37.38], [0.49, 2.73, 36.91], [4.98, 1.36, 35.6], [0.02, 2.73, 35.06], [3.07, 1.36, 35.03], [1.17, 1.36, 34.49], [5.62, 2.73, 33.23], [0.66, 1.36, 32.66], [3.71, 2.73, 32.66], [1.81, 2.73, 32.09], [0.15, 1.36, 30.84], [1.29, 2.73, 30.25], [4.34, 1.36, 30.29], [2.45, 1.37, 29.68], [0.76, 2.72, 28.43], [1.94, 1.36, 27.83], [4.9, 2.74, 27.99], [3.06, 2.75, 27.27]], "largest_force_eV_per_A": 0.07}, "notes_on_the_results": {"known_limit": "Against measurements of liquid metals on crystals with a gap, this method's works of separation did worse than predicting no change. They are those of ideal, clean faces, and can be many times the measured ones, above all on diamond, SiC and nitrides. Our DFT code often warns that a k-mesh, which is shifted off Γ, lacks the crystal's symmetry. For 107 bulk crystals with that warning, the HSE06 gaps were within 0.1 eV of VASP's. Its effect on the slabs is untested. "}, "run_times": ["structure search with the learned potential PET-MAD and D3 (130 atoms): 403 s on 16 vCPUs (AMD EPYC).", "r²SCAN+rVV10 potentials and edges of a bulk crystal in our DFT code (14 atoms): 7 s on 16 vCPUs (AMD EPYC).", "HSE06 band edges of a bulk crystal in our DFT code (14 atoms): 13 s on 16 vCPUs (AMD EPYC).", "r²SCAN+rVV10 relaxation of a slab in our DFT code, 3 runs (60 to 130 atoms): 134 to 253 s each on 16 vCPUs (Intel Xeon).", "r²SCAN+rVV10 single point of a slab in our DFT code, 3 runs (60 to 130 atoms): 72 to 348 s each on 16 vCPUs (Intel Xeon)."]}